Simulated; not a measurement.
{"material": "R-3m RbLaSe₂(10-14) on P4mm PbTiO₃(100)", "family": "junctions of semiconductors and insulators", "design": {"substrate": "PbTiO3", "film": "RbLaSe2", "fit": 1}, "method": "One abrupt interface between two stoichiometric slabs in vacuum, at 0 K, with the film strained to the substrate. Indices are on the axes of each space group's standard setting. Each crystal was relaxed beforehand in r²SCAN+rVV10 in VASP. The learned potential PET-MAD ranked its faces and endings, and with D3 chose the arrangement, and but for magnetic metals and some other magnets set the film's thinning and inner displacements and each slab's far face, which DFT holds as they are. r²SCAN+rVV10 in our DFT code (PAW, 480 eV, dipole correction) relaxed up to 6 Å on each side of the interface, and the same atoms of each slab alone, for up to three pairs of endings. The values are those of the pair with the highest work of separation less the cost of its two cuts, which is the potential's less what the bare slabs gain in DFT. Band edges are those of the unstrained bulk crystals in HSE06, plus any spin–orbit shift from r²SCAN in VASP, lined up by the atoms' potentials in each slab's middle, and followed to the interface along any field there.", "check_against_measurements": {"summary": "The valence offsets were compared with published measurements on 103 pairs, whatever face was measured, and the conduction offsets on 40, many of them derived from measured gaps. They were 0.91 and 0.93 eV off (root mean square). Half of the valence offsets were within 0.38 eV, but 19 missed by over 1 eV, and the worst by 3.9 eV. Sorted afterwards, those with a face that is said to be made neutral by a partly filled plane, or with a warning of a field, did no better than predicting no change, and those with a gap of over 6 eV were about 1.2 eV off. The work and the dipole are unchecked. About a fifth of the library was added after this comparison: most of its magnets, ordered alloys and semimetals, every crystal of over 24 atoms, and those with Pr, Nd or a noble gas.", "properties": {"valence offset": {"bar": "missed, with a mean error in a change of 0.92 eV, against a bar of 0.35 and 1.76 for predicting no change", "least_change_taken_as_resolved": "0.95 eV"}, "conduction offset": {"bar": "missed, with a mean error in a change of 0.70 eV, against a bar of 0.35 and 1.42 for predicting no change", "least_change_taken_as_resolved": "0.95 eV"}}}, "known_limit": "Our DFT code often warns that a k-mesh, which is shifted off Γ, lacks the crystal's symmetry. For 107 bulk crystals with that warning, the HSE06 gaps were within 0.1 eV of VASP's. Its effect on the slabs is untested.", "warnings": ["Nothing tests how far the two crystals would react in time, or whether this interface could be grown. Other faces, endings or oxygen contents can give very different values."], "caution": "Some of these results are doubtful; see the notes after them.", "substrate": {"formula": "PbTiO3", "space_group": "P4mm", "lattice_lengths_A": [3.895, 3.895, 4.133], "face": "(100)", "cells_in_the_ending": 1, "outer_planes_before_relaxing": "TiO₂, PbO at 1.9 Å", "on_the_relaxed_bare_face": "each element's outermost atom lies at a depth of 0.0 Å for O, 0.2 Å for Ti and 1.8 Å for Pb", "hse06_gap_eV": 2.86, "r2scan_rvv10_gap_without_spin_orbit_coupling_eV": 2.0, "spin_orbit_coupling_included": true, "bare_ionisation_energy_eV": 6.15, "bare_electron_affinity_eV": 3.3}, "film": {"formula": "RbLaSe2", "space_group": "R-3m", "lattice_lengths_A": [4.443, 4.443, 23.658], "face": "(10-14)", "cells_in_the_ending": 1, "outer_planes_before_relaxing": "RbLaSe, Se at 0.4 Å", "on_the_relaxed_bare_face": "each element's outermost atom lies at a depth of 0.0 Å for Se, 0.0 Å for Rb and 0.4 Å for La", "note": "The lattice lengths are the unstrained crystal's, and the bare levels the strained film's.", "hse06_gap_eV": 2.87, "r2scan_rvv10_gap_without_spin_orbit_coupling_eV": 2.58, "spin_orbit_coupling_included": true, "bare_ionisation_energy_eV": 4.96, "bare_electron_affinity_eV": 2.09}, "fit": "2 cells of RbLaSe₂(10-14) on 5 of PbTiO₃(100), with [1-210] along [02-1], in 80.5 Å² and 173 atoms; the film is strained by +0.7% and −4.4% in the plane and +1.0% along its normal", "values": {"valence_offset_eV": 1.29, "conduction_offset_eV": 1.3, "work_of_separation_J_per_m2": 0.79, "shortest_distance_across_A": 2.53, "interface_dipole_eV": 0.1, "alignment": "staggered (type II), with the lower conduction edge in PbTiO₃ and the higher valence edge in RbLaSe₂"}, "standard_errors": {}, "definitions": {"valence_offset_eV": "The film's valence edge less the substrate's.", "conduction_offset_eV": "The film's conduction edge less the substrate's.", "work_of_separation_J_per_m2": "The energy to part the interface into two relaxed slabs, with the film still strained.", "shortest_distance_across_A": "The shortest distance between an atom of the substrate and one of the film.", "interface_dipole_eV": "How far joining raises the film's levels against the substrate's, from where a common vacuum level puts them."}, "search": ["the learned potential PET-MAD, with D3's dispersion, relaxed 32 placings of 2 pairs of endings, and has a work of separation of 0.83 J/m² for this one", "PbTiO₃ ends, before relaxing and in one cell of its face, in TiO₂, PbO at 1.9 Å", "RbLaSe₂ ends, before relaxing and in one cell of its face, in RbLaSe, Se at 0.4 Å"], "other_endings": ["in the same DFT with PbTiO₃ ending in PbO, TiO₂ at 1.9 Å, which ranks 0.31 J/m² behind: valence offset +0.53 eV, conduction offset +0.55 eV, dipole +0.36 eV and work of separation 0.49 J/m², with a bare ionisation energy of 5.13 eV for PbTiO₃ and La–O nearest across (its joined cell's furthest atom, of Pb, moved 0.48 Å)"], "bonding": "shortest distance across 2.53 Å (La–O, the film's atom first); contacts within 1.17 times their covalent radii and 0.7 Å of both atoms' shortest: La–O 5.0 per nm² at 2.53–2.78 Å, Se–Ti 3.7 per nm² at 2.56–3.04 Å, Rb–O 2.5 per nm² at 2.93–3.14 Å, Rb–Ti 2.5 per nm² at 3.28–3.43 Å", "structure": {"cell_A": [[-7.791, 4.133, 0.0], [-3.895, -8.266, 0.0], [0.0, 0.0, 50.4]], "symbols": "Pb O Ti O O Pb O Ti O O Pb O Ti O O Pb O Ti O O Pb O Ti O O Pb O Ti O O Pb O Ti O O Pb O Ti O O Pb O Ti O O Pb O Ti O O Pb O Ti O O Pb O Ti O O Pb O Ti O O Pb O Ti O O Pb O Ti O O Pb O Ti O O Pb O Ti O O Pb O Ti O O Pb O Ti O O Pb O Ti O O Pb O Ti O O Pb O Ti O O Pb O Ti O O Pb O Ti O O Pb O Ti O O Se Rb La Se Se Rb La Se Se Rb La Se Se Rb La Se Se Rb La Se Se Rb La Se Se Rb La Se Se Rb La Se Se Rb La Se Se Rb La Se Se Rb La Se Se Rb La Se", "substrate_atoms": 125, "positions_from_the_learned_potential_A": [[-7.78, -4.31, 6.91], [-5.85, -1.55, 6.9], [-5.84, -1.92, 8.75], [-5.85, -3.69, 8.76], [-7.79, -1.55, 8.78], [-7.78, -4.15, 10.78], [-5.85, -1.57, 10.75], [-5.84, -1.9, 12.69], [-5.84, -3.69, 12.69], [-7.79, -1.59, 12.69], [-7.79, -4.12, 14.63], [-5.84, -1.59, 14.63], [-5.84, -1.9, 16.58], [-5.84, -3.69, 16.58], [-7.79, -1.59, 16.58], [-7.79, -4.12, 18.53], [-5.84, -1.59, 18.53], [-5.83, -1.98, 20.42], [-5.84, -3.73, 20.46], [-7.76, -1.57, 20.54], [-7.74, -4.12, 22.75], [-5.64, -1.64, 22.36], [-5.67, -1.7, 24.18], [-6.07, -3.4, 24.61], [-7.63, -1.38, 24.07], [-7.78, -0.17, 6.91], [-5.85, 2.58, 6.9], [-5.84, 2.21, 8.75], [-5.85, 0.44, 8.76], [-7.79, 2.58, 8.78], [-7.78, -0.01, 10.78], [-5.85, 2.56, 10.75], [-5.84, 2.23, 12.69], [-5.84, 0.44, 12.69], [-7.79, 2.54, 12.69], [-7.79, 0.02, 14.63], [-5.84, 2.54, 14.63], [-5.84, 2.23, 16.58], [-5.84, 0.44, 16.58], [-7.79, 2.54, 16.58], [-7.79, 0.02, 18.53], [-5.84, 2.54, 18.53], [-5.82, 2.36, 20.5], [-5.83, 0.55, 20.55], [-7.8, 2.54, 20.52], [-7.7, 0.23, 22.18], [-5.79, 2.57, 22.59], [-5.91, 2.08, 24.53], [-5.74, 0.34, 24.57], [-7.84, 2.39, 24.33], [-3.89, -4.31, 6.91], [-1.95, -1.55, 6.9], [-1.94, -1.92, 8.75], [-1.95, -3.69, 8.76], [-3.9, -1.55, 8.78], [-3.89, -4.15, 10.78], [-1.95, -1.57, 10.75], [-1.95, -1.9, 12.69], [-1.95, -3.69, 12.69], [-3.9, -1.59, 12.69], [-3.9, -4.12, 14.63], [-1.95, -1.59, 14.63], [-1.95, -1.9, 16.58], [-1.95, -3.69, 16.58], [-3.9, -1.59, 16.58], [-3.9, -4.12, 18.53], [-1.95, -1.59, 18.53], [-1.91, -1.95, 20.4], [-1.89, -3.73, 20.36], [-3.89, -1.56, 20.38], [-4.06, -4.22, 22.8], [-2.11, -1.93, 22.33], [-2.0, -1.92, 24.09], [-2.05, -3.75, 24.5], [-3.83, -1.67, 24.53], [-3.89, -0.17, 6.91], [-5.85, -5.68, 6.9], [-5.84, -6.05, 8.75], [-1.95, 0.44, 8.76], [-7.79, -5.69, 8.78], [-3.89, -0.01, 10.78], [-5.85, -5.71, 10.75], [-5.84, -6.04, 12.69], [-1.95, 0.44, 12.69], [-7.79, -5.72, 12.69], [-3.9, 0.02, 14.63], [-5.84, -5.72, 14.63], [-5.84, -6.04, 16.58], [-1.95, 0.44, 16.58], [-7.79, -5.72, 16.58], [-3.9, 0.02, 18.53], [-5.84, -5.72, 18.53], [-5.83, -6.0, 20.49], [-1.99, 0.47, 20.53], [-7.81, -5.71, 20.49], [-3.84, 0.13, 22.14], [-5.98, -5.75, 22.51], [-6.0, -6.44, 24.41], [-1.95, 0.13, 23.97], [-7.81, -5.65, 24.6], [-7.78, 3.96, 6.91], [-9.74, -1.55, 6.9], [-9.73, -1.92, 8.75], [-9.74, -3.69, 8.76], [-3.9, -5.69, 8.78], [-7.78, 4.12, 10.78], [-9.74, -1.57, 10.75], [-9.74, -1.9, 12.69], [-9.74, -3.69, 12.69], [-3.9, -5.72, 12.69], [-3.9, -8.25, 14.63], [-9.74, -1.59, 14.63], [-9.74, -1.9, 16.58], [-9.74, -3.69, 16.58], [-3.9, -5.72, 16.58], [-3.9, -8.25, 18.53], [-9.74, -1.59, 18.53], [-9.77, -1.88, 20.48], [-9.75, -3.66, 20.5], [-3.91, -5.74, 20.5], [-11.38, -3.93, 22.83], [-9.84, -1.52, 22.45], [-9.36, -1.48, 24.29], [-9.8, -3.2, 24.68], [-4.29, -5.85, 24.64], [-5.95, -2.01, 43.5], [-6.83, 1.41, 43.45], [-8.74, -2.65, 43.1], [-7.71, -5.53, 43.07], [-8.78, -2.76, 40.19], [-5.79, -1.45, 40.06], [-7.75, -5.64, 40.07], [-6.69, 1.88, 39.86], [-7.74, -5.61, 37.03], [-8.63, -2.26, 36.81], [-6.68, 1.88, 36.81], [-5.63, -0.97, 36.6], [-6.66, 1.84, 33.77], [-7.55, -5.14, 33.56], [-5.6, -1.0, 33.56], [-8.45, -1.78, 33.34], [-5.57, -0.99, 30.61], [-6.44, 2.38, 30.35], [-8.43, -1.77, 30.27], [-7.39, -4.52, 29.96], [-8.4, -1.54, 27.24], [-1.42, -2.47, 27.28], [-3.43, -6.62, 26.89], [-6.12, 2.83, 27.0], [-2.05, -4.08, 43.5], [-2.93, -0.66, 43.45], [-4.84, -4.71, 43.1], [-3.81, -7.6, 43.07], [-4.89, -4.83, 40.19], [-1.89, -3.52, 40.06], [-3.86, -7.71, 40.07], [-2.8, -0.19, 39.86], [-3.84, -7.68, 37.03], [-4.73, -4.33, 36.81], [-2.79, -0.19, 36.81], [-1.73, -3.04, 36.6], [-2.76, -0.22, 33.77], [-3.65, -7.2, 33.56], [-1.71, -3.07, 33.56], [-4.55, -3.85, 33.34], [-1.68, -3.04, 30.6], [-2.58, 0.38, 30.32], [-4.55, -3.88, 30.29], [-3.45, -6.7, 30.02], [-4.42, -3.77, 27.44], [-5.2, -0.42, 27.34], [-7.26, -4.27, 26.69], [-2.36, 1.08, 26.93]], "relaxed_positions_A": [[-7.78, -4.31, 6.91], [-5.85, -1.55, 6.9], [-5.84, -1.92, 8.75], [-5.85, -3.69, 8.76], [-7.79, -1.55, 8.78], [-7.78, -4.15, 10.78], [-5.85, -1.57, 10.75], [-5.84, -1.9, 12.69], [-5.84, -3.69, 12.69], [-7.79, -1.59, 12.69], [-7.79, -4.12, 14.63], [-5.84, -1.59, 14.63], [-5.84, -1.9, 16.58], [-5.84, -3.69, 16.58], [-7.79, -1.59, 16.58], [-7.79, -4.12, 18.53], [-5.84, -1.59, 18.53], [-5.83, -1.98, 20.43], [-5.83, -3.73, 20.46], [-7.76, -1.58, 20.53], [-7.74, -4.12, 22.73], [-5.63, -1.65, 22.37], [-5.67, -1.71, 24.19], [-6.08, -3.4, 24.62], [-7.63, -1.39, 24.03], [-7.78, -0.17, 6.91], [-5.85, 2.58, 6.9], [-5.84, 2.21, 8.75], [-5.85, 0.44, 8.76], [-7.79, 2.58, 8.78], [-7.78, -0.01, 10.78], [-5.85, 2.56, 10.75], [-5.84, 2.23, 12.69], [-5.84, 0.44, 12.69], [-7.79, 2.54, 12.69], [-7.79, 0.02, 14.63], [-5.84, 2.54, 14.63], [-5.84, 2.23, 16.58], [-5.84, 0.44, 16.58], [-7.79, 2.54, 16.58], [-7.79, 0.02, 18.53], [-5.84, 2.54, 18.53], [-5.81, 2.35, 20.51], [-5.83, 0.54, 20.54], [-7.8, 2.53, 20.52], [-7.72, 0.24, 22.19], [-5.78, 2.56, 22.57], [-5.9, 2.09, 24.54], [-5.75, 0.35, 24.57], [-7.84, 2.38, 24.31], [-3.89, -4.31, 6.91], [-1.95, -1.55, 6.9], [-1.94, -1.92, 8.75], [-1.95, -3.69, 8.76], [-3.9, -1.55, 8.78], [-3.89, -4.15, 10.78], [-1.95, -1.57, 10.75], [-1.95, -1.9, 12.69], [-1.95, -3.69, 12.69], [-3.9, -1.59, 12.69], [-3.9, -4.12, 14.63], [-1.95, -1.59, 14.63], [-1.95, -1.9, 16.58], [-1.95, -3.69, 16.58], [-3.9, -1.59, 16.58], [-3.9, -4.12, 18.53], [-1.95, -1.59, 18.53], [-1.92, -1.95, 20.4], [-1.88, -3.73, 20.35], [-3.89, -1.56, 20.37], [-4.06, -4.22, 22.85], [-2.13, -1.95, 22.34], [-1.99, -1.93, 24.1], [-2.05, -3.76, 24.49], [-3.83, -1.67, 24.53], [-3.89, -0.17, 6.91], [-5.85, -5.68, 6.9], [-5.84, -6.05, 8.75], [-1.95, 0.44, 8.76], [-7.79, -5.69, 8.78], [-3.89, -0.01, 10.78], [-5.85, -5.71, 10.75], [-5.84, -6.04, 12.69], [-1.95, 0.44, 12.69], [-7.79, -5.72, 12.69], [-3.9, 0.02, 14.63], [-5.84, -5.72, 14.63], [-5.84, -6.04, 16.58], [-1.95, 0.44, 16.58], [-7.79, -5.72, 16.58], [-3.9, 0.02, 18.53], [-5.84, -5.72, 18.53], [-5.82, -6.01, 20.51], [-1.99, 0.46, 20.53], [-7.8, -5.71, 20.47], [-3.84, 0.13, 22.16], [-5.99, -5.76, 22.49], [-6.02, -6.46, 24.42], [-1.95, 0.12, 23.94], [-7.83, -5.66, 24.59], [-7.78, 3.96, 6.91], [-9.74, -1.55, 6.9], [-9.73, -1.92, 8.75], [-9.74, -3.69, 8.76], [-3.9, -5.69, 8.78], [-7.78, 4.12, 10.78], [-9.74, -1.57, 10.75], [-9.74, -1.9, 12.69], [-9.74, -3.69, 12.69], [-3.9, -5.72, 12.69], [-3.9, -8.25, 14.63], [-9.74, -1.59, 14.63], [-9.74, -1.9, 16.58], [-9.74, -3.69, 16.58], [-3.9, -5.72, 16.58], [-3.9, -8.25, 18.53], [-9.74, -1.59, 18.53], [-9.76, -1.88, 20.49], [-9.74, -3.66, 20.5], [-3.91, -5.74, 20.49], [-11.39, -3.92, 22.81], [-9.85, -1.51, 22.45], [-9.35, -1.51, 24.29], [-9.8, -3.24, 24.64], [-4.31, -5.88, 24.65], [-5.95, -2.0, 43.52], [-6.83, 1.42, 43.48], [-8.74, -2.63, 43.12], [-7.71, -5.52, 43.1], [-8.79, -2.75, 40.21], [-5.79, -1.44, 40.09], [-7.75, -5.63, 40.1], [-6.7, 1.89, 39.88], [-7.74, -5.6, 37.06], [-8.63, -2.25, 36.84], [-6.68, 1.89, 36.84], [-5.63, -0.96, 36.62], [-6.66, 1.86, 33.8], [-7.55, -5.12, 33.58], [-5.6, -0.99, 33.58], [-8.45, -1.77, 33.37], [-5.58, -0.98, 30.59], [-6.44, 2.39, 30.38], [-8.44, -1.75, 30.32], [-7.41, -4.52, 29.91], [-8.41, -1.53, 27.19], [-1.43, -2.46, 27.29], [-3.44, -6.63, 26.91], [-6.14, 2.81, 26.99], [-2.05, -4.06, 43.52], [-2.94, -0.64, 43.48], [-4.84, -4.7, 43.12], [-3.82, -7.58, 43.1], [-4.89, -4.82, 40.21], [-1.89, -3.51, 40.09], [-3.86, -7.69, 40.1], [-2.8, -0.18, 39.88], [-3.84, -7.67, 37.06], [-4.74, -4.31, 36.84], [-2.79, -0.18, 36.84], [-1.74, -3.02, 36.62], [-2.76, -0.21, 33.8], [-3.66, -7.19, 33.58], [-1.71, -3.05, 33.58], [-4.55, -3.83, 33.37], [-1.68, -3.03, 30.58], [-2.6, 0.38, 30.35], [-4.56, -3.87, 30.32], [-3.47, -6.71, 30.0], [-4.41, -3.79, 27.42], [-5.21, -0.44, 27.34], [-7.26, -4.28, 26.71], [-2.38, 1.06, 26.9]], "largest_force_eV_per_A": 0.038}, "notes_on_the_results": {"warnings": ["The crystals have begun to react or mix, and the values include that. These atoms have lost at least half of their shortest bonds to their own crystal, and are bonded to the other: 1 O of PbTiO₃ (from Ti to La)."]}, "run_times": ["structure search with the learned potential PET-MAD and D3 (173 atoms): 329 s on 16 vCPUs (AMD EPYC).", "r²SCAN+rVV10 potentials and edges of a bulk crystal in our DFT code, 2 runs (4 to 5 atoms): 4 to 5 s each on 16 vCPUs (AMD EPYC).", "HSE06 band edges of a bulk crystal in our DFT code, 2 runs (4 to 5 atoms): 10 s each on 16 vCPUs (AMD EPYC).", "r²SCAN+rVV10 relaxation of a slab in our DFT code, 5 runs (48 to 173 atoms): 79 to 726 s each on 16 vCPUs (AMD EPYC, Intel Xeon).", "r²SCAN+rVV10 single point of a slab in our DFT code, 5 runs (48 to 173 atoms): 53 to 229 s each on 16 vCPUs (AMD EPYC, Intel Xeon)."]}